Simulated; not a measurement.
{"series": "Competing phases: perovskite KTaO₃ with n times 1 Na for K, with its cations in a quasi-random order, stress-free", "what_changes": "the share", "about": "These values are gathered from the members' own records, and the series may have further members that aren't given here. A pair of members is compared in the methods that have both. The methods disagree on it if two put it in opposite orders, each by more than any stated margin, and it's otherwise too close to tell if one is within that margin. Signs are counted likewise. A percentage is null where the mean size is within the margin. Agreement between methods doesn't show that they're right.", "quantities": [{"quantity": "its energy over the compounds into which it could split, in meV per formula unit", "methods_and_checks": ["DFT in VASP at 0 K, in small ordered cells, from structures that the learned potential PET-MAD proposed. Each functional has its own relaxations, but for HSE06, which is on the r²SCAN+rVV10 structures. For such cells it has no check against measurements. A doped cell is one arrangement in one shape of cell, either of which can decide the sign of a change."], "members": [{"member": "n = 1 in 8 formula units, K₇NaTa₈O₂₄", "r²SCAN+rVV10": 22.2, "PBEsol": 12.1, "LDA": 20.9, "HSE06": 10.2}, {"member": "n = 2 in 8 formula units, K₆Na₂Ta₈O₂₄", "note": "As the cell repeats, its added Na atoms form endless rows of sites under 4 Å apart.", "r²SCAN+rVV10": 42.2, "PBEsol": 22.9, "LDA": 40.5, "HSE06": 17.5}, {"member": "n = 4 in 8 formula units, K₄Na₄Ta₈O₂₄", "note": "As the cell repeats, its added Na atoms form an endless network of sites under 4 Å apart.", "r²SCAN+rVV10": 78.0, "PBEsol": 45.9, "LDA": 69.2, "HSE06": 44.4}, {"member": "n = 6 in 8 formula units, K₂Na₆Ta₈O₂₄", "note": "As the cell repeats, its remaining K atoms form endless rows of sites under 4 Å apart."}]}]}